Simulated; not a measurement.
{"formula": "K5Zr2F13", "space_group": "C2/m", "property": "orbital make-up of the electronic states", "method": {"name": "r²SCAN, with Löwdin's projections of the states", "program": "our DFT code", "known_error": "In our tests on 61 crystals, our DFT code and VASP agreed within 0.05 eV on a centre and 1 point on a share nine times in ten, but another choice of orbitals often changes a share by 10 to 60% of itself, and typically moves a centre by 0.1 eV, or by 0.3 for an early metal's d and 0.7 for a metal's p."}, "notes": ["Our DFT code projects the states on free atoms' orbitals, made orthogonal by Löwdin's method, and our own script averages over energy, so counts and shares are approximate.", "A shell's centre is the mean energy of the middle 80% of its filled states, over all its element's atoms, and its marks are the means around their 10% and 90% points. Its count includes its share of the bonds, so a formally empty shell has one too.", "What a shell has below the lowest energy that is counted, as in the 2s bands of N, O and F, is left out, so its count can be short.", "Energies are from the valence-band top, and states are counted down to −12 eV, or −17 for K 3p. A shell may have gaps between its marks, so its centre is a mean and needn't be a level. Weight in a distant band can pull a mark far out, and the centre too.", "The shares of the highest filled and the lowest empty state are means over any states that are degenerate with them. Those within 0.3 eV can differ, since a flatter band nearby can outweigh that state.", "The rest of the states lies in shells that aren't named, such as most elements' outer s, or in no orbital, as between the atoms. Most metals' empty p shells aren't projected on, so their neighbours' counts and shares take in part of that weight.", "The remaining notes are on the crystal's structure and ground state.", "The gap of a halide in r²SCAN is typically 25 to 35% too narrow, by our tests."], "values": {"filled_shells": {"K 3p": {"electrons_per_atom": 6.0, "centre_eV": -9.22, "lower_mark_eV": -9.4, "upper_mark_eV": -9.1}, "Zr 4d": {"electrons_per_atom": 1.5, "centre_eV": -2.41, "lower_mark_eV": -2.8, "upper_mark_eV": -2.0}, "F 2p": {"electrons_per_atom": 5.7, "centre_eV": -1.27, "lower_mark_eV": -2.5, "upper_mark_eV": -0.2}}, "shares_within_0.3_eV_of_the_valence_band_top_percent": {"F 2p": 99, "the rest": 1}, "shares_within_0.3_eV_of_the_conduction_band_bottom_percent": {"Zr 4d": 81, "F 2p": 14, "the rest": 5}, "shares_of_the_highest_filled_state_percent": {"F 2p": 99, "the rest": 1}, "shares_of_the_lowest_empty_state_percent": {"Zr 4d": 81, "F 2p": 12, "the rest": 6}}, "structure": {"cell": {"a": 12.521, "b": 6.079, "c": 8.983, "beta": 97.51}, "sites": [["K", "2a", 0, 0, 0], ["K", "4i", 0.1551, 0, 0.4282], ["K", "4i", 0.2788, 0, 0.8422], ["Zr", "4i", 0.4265, 0, 0.2635], ["F", "2d", 0, 0.5, 0.5], ["F", "8j", 0.0506, 0.2823, 0.252], ["F", "8j", 0.1326, 0.2956, 0.9114], ["F", "8j", 0.1723, 0.284, 0.6414]], "relaxed_in": "r²SCAN", "starting_structure": "a guess, made by putting other elements into another crystal's structure, and relaxing or resizing it with learned potentials"}, "ground_state": {"method": "r²SCAN", "program": "our DFT code", "energy_above_hull_meV_per_atom": 1, "magnetic_order": "none"}, "notes_on_the_results": {"notes": ["The highest energy at which K 3p holds most of the states is −9.03 eV, and the next band begins 6.00 eV above that."]}, "run_times": {"this_property": ["Our DFT code, r²SCAN single point with density of states (20 atoms, 75 k-points, 700-point k-mesh for the density of states): 74 s on 16 vCPUs (Intel Xeon)."]}}